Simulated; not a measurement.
{"reaction": "Nb(N(CH3)2)5 + SiH2Cl2 → Nb(N(CH3)2)4Cl + SiH2ClN(CH3)2", "what": "Exchange of ligands in the gas: N(CH3)2 on Nb changes places with Cl on the Si of SiH2Cl2.", "about": "One reaction of two uncharged molecules in the gas. The first is a precursor for atomic layer or chemical vapour deposition, a fragment of one or the product of its earlier exchanges, and the other a co-reactant, etchant, by-product or radical that it may meet. Such reactions run where doses overlap, and are only analogues of those on a surface. The reaction was listed by rule, so the same pair may react faster in another way, and its molecules may never have been made. Each is taken as a monomer, though some, such as BH3 and many of Al's, dimerise. Formulas show which atoms are joined, and no multiple bonds.", "method": {"program": "PySCF 2.15.1, in Gaussian basis sets with density fitting. Elements beyond Kr have scalar-relativistic core potentials, and lighter ones no relativity.", "search": "The learned potential OrbMol-v2 searched each molecule's shapes, conformers and spins. It sought the path from random guesses with the bonds half made, and by drawing the free molecules together, and followed each saddle down on both sides. Isomers of one complex are taken to interconvert freely.", "structures": "The lowest few forms of each molecule and the lowest path's saddles were relaxed in ωB97X-D3(BJ), in def2-TZVP with def2-SVP on C and H. So were that path's intermediates, and the reactants' complex and the deepest one where the potential binds them by over 34 kJ/mol, in one whole spin. That functional also gave the harmonic vibrations (by finite differences), the dipoles, the Mayer bond orders and the Hirshfeld charges, whose free atoms are spherical, spin-restricted Hartree–Fock ones.", "energies": "Single points on those structures in def2-TZVPD, with no counterpoise correction. ωB97M-V is the main method, and each molecule has the spin that is lowest in it. Open shells are unrestricted, and so is a singlet saddle, pair's complex or molecule with a partly filled d shell, where ωB97X-D3(BJ) finds that lower. Those states were tested for stability only in that functional, from which the others start. The d⁰ molecules of Cr, Ru and Os were tested too, unless a doubt says otherwise, but are taken as open shells only where all four functionals prefer that by 8 kJ/mol or more, since exact exchange favours it. Other singlet molecules are restricted and untested. r²SCAN has no exact exchange, and usually puts barriers too low. Spin–orbit coupling is left out, but for the levels of free O, OH and halogen atoms, which are from separate first-order PBE0 runs in our DFT code.", "thermal_terms": "Ideal gases at 1 bar, of rigid rotors with unscaled harmonic vibrations, each in one conformer. The entropy of modes under about 100 cm⁻¹ is damped by Grimme's formula. All the methods share these terms.", "rates": "Transition-state theory from the free reactants over each saddle, with Eckart's tunnelling. That is in series with their meeting, as hard spheres 5 Å across, and with the products' parting, by detailed balance with such a meeting (or for a single product, with its falling apart at kT/h). They're forward rates, in the limit of high pressure, with any complex in a steady state. An error of 10 kJ/mol changes one eightfold at 300 °C. The shared entropies' error can be tenfold too, and isn't in the spread."}, "known_errors": ["Against measurements on small molecules, ωB97M-V missed three of our five marks. Its reaction enthalpies are off by 7 kJ/mol on average (8%) in 27 cases with no transition metal, which passed, and by 20 (24%) in 14 with one, which missed. Its 16 rates of abstraction are off threefold on average, which passed. Its 12 other rates are off twentyfold, and their changes between like cases by 106%, which missed. The worst are its only two of transition metals: Ti(NMe2)4 with NH3 is ten million times too slow, for no known reason, and Fe(CO)4 with H2, which changes spin, 20,000 times too fast. Its 20 activation energies are off by 7 kJ/mol (42%), which missed. In that order CCSD(T), which lacks that Ti case, is off by 6%, 16%, elevenfold, eightfold and 21%. Four more cases have no calculated rate. Nearly all the rates are of silanes and germanes, and none is of Mo, W, Ru, Rh or Ir, nor of an exchange between centres, a silylation, an addition to an oxo or a transfer of O.", "In 47 random cases with a rate, most of them small, a separate search from other random starts gave one over ten times higher in 1 (2%), by 300,000 times, and over ten times lower in 2.", "DFT refines only the potential's lowest saddle for a stage, unless that fails. "], "molecules": {"Nb(N(CH3)2)5": {"spin": "singlet", "reacting_bonds": ["Nb–N 2.03 Å, order 0.93"], "charges_e": ["Nb +0.85"], "dipole_D": 0.55, "symmetry_number": 2}, "SiH2Cl2": {"spin": "singlet", "reacting_bonds": ["Si–Cl 2.04 Å, order 1.18"], "charges_e": ["Si +0.35"], "dipole_D": 1.23, "symmetry_number": 2}, "Nb(N(CH3)2)4Cl": {"spin": "singlet", "reacting_bonds": ["Nb–Cl 2.47 Å, order 1.02"], "charges_e": ["Nb +0.82"], "dipole_D": 4.09, "symmetry_number": 1}, "SiH2ClN(CH3)2": {"spin": "singlet", "reacting_bonds": ["Si–N 1.70 Å, order 1.21"], "charges_e": ["Si +0.36"], "dipole_D": 2.21, "symmetry_number": 1}}, "reaction_enthalpy_at_298_K_kJ_mol": {"ωB97M-V": -78.6, "PW6B95-D3(BJ)": -75.3, "PBE0-D3(BJ)": -83.1, "r²SCAN-D4": -78.2, "range": "7.8 kJ/mol, 10% of their mean size", "signs": "agree"}, "of_which_zero_point_kJ_mol": -0.1, "reaction_entropy_at_298_K_J_mol_K": 46.8, "ωB97M-V_reaction_free_energy_at_1_bar_kJ_mol": {"100 °C": -95.0, "200 °C": -98.0, "300 °C": -100.8, "400 °C": -103.2}, "paths": [{"whole_spin": "singlet", "tries": 296, "path": "The lowest found. A lower one may exist.", "stages": [{"saddle_between": "the reactants' complex and the products' complex, by descents on the potential, whose saddle is like this one", "imaginary_mode_cm-1": "40i", "enthalpy_over_the_free_reactants_at_298_K_kJ_mol": {"ωB97M-V": 13.4, "PW6B95-D3(BJ)": 8.3, "PBE0-D3(BJ)": 12.6, "r²SCAN-D4": 21.4, "range": "13.1 kJ/mol, 94% of their mean size", "signs": "agree"}, "of_which_zero_point_kJ_mol": 17.3, "entropy_at_298_K_J_mol_K": -224.1, "parting": ["Nb–N 2.42 Å, order 0.39", "Si–Cl 2.21 Å, order 0.74"], "forming": ["Nb–Cl 2.74 Å, order 0.55", "Si–N 1.90 Å, order 0.69"], "charge_on_the_first_reactants_atoms_e": 0.26, "structure_Å": "Nb 0.00 0.00 0.00; C -0.09 -3.11 -0.31; H -0.36 -3.04 0.76; H 0.82 -3.72 -0.41; H -0.91 -3.66 -0.81; N 0.08 -1.79 -0.88; C 0.00 -1.79 -2.33; H 0.03 -0.77 -2.73; H 0.86 -2.33 -2.77; H -0.93 -2.27 -2.68; C 2.82 0.40 1.54; H 2.33 0.69 2.48; H 3.87 0.13 1.76; H 2.83 1.26 0.87; N 2.11 -0.74 0.93; C 2.11 -1.82 1.92; H 3.15 -2.18 2.11; H 1.71 -1.48 2.88; H 1.53 -2.68 1.58; C -2.74 -1.52 -0.25; H -2.20 -2.07 -1.02; H -3.63 -1.08 -0.72; H -3.10 -2.24 0.51; N -1.92 -0.48 0.36; C -2.82 0.39 1.11; H -3.33 -0.17 1.92; H -2.30 1.24 1.55; H -3.61 0.78 0.44; C -1.77 1.48 -1.99; H -2.40 2.37 -1.80; H -2.37 0.58 -1.79; H -1.51 1.48 -3.06; N -0.57 1.50 -1.17; C 0.21 2.69 -1.47; H 1.10 2.77 -0.83; H 0.56 2.69 -2.52; H -0.40 3.59 -1.31; C -0.34 0.15 3.02; H -1.25 0.55 3.51; H 0.48 0.24 3.76; H -0.52 -0.92 2.83; N -0.06 0.86 1.80; C 0.02 2.29 2.00; H -0.93 2.70 2.39; H 0.81 2.54 2.73; H 0.25 2.82 1.07; Cl 2.23 0.46 -1.52; Si 3.05 -1.38 -0.60; H 2.60 -2.76 -0.35; H 4.41 -1.06 -0.09; Cl 3.69 -1.98 -2.61"}]}], "rates": {"°C": [100, 200, 300, 400], "log10_rate_constant_cm3_per_molecule_and_s": {"ωB97M-V": [-20.0, -19.4, -19.0, -18.6], "PW6B95-D3(BJ)": [-19.3, -18.8, -18.5, -18.2], "PBE0-D3(BJ)": [-19.9, -19.3, -18.9, -18.6], "r²SCAN-D4": [-21.1, -20.3, -19.7, -19.2], "range": [1.8, 1.5, 1.2, 1.0]}, "ωB97M-V_log10_chance_per_collision": [-10.4, -9.8, -9.4, -9.2], "ωB97M-V_limited_at_300_°C_by": "a saddle", "ωB97M-V_tunnelling_factor_at_the_highest_saddle": [1.0, 1.0, 1.0, 1.0]}, "run_times": ["search over shapes, conformers and spins, with the learned potential OrbMol-v2, 2 runs (38 to 46 atoms): 148 to 304 s each on 16 vCPUs (AMD EPYC, Intel Xeon).", "ωB97X-D3(BJ) relaxations and vibrations, and single points in four functionals, in PySCF, 2 runs (38 to 46 atoms): 5,252 to 6,628 s each on 32 vCPUs (AMD EPYC).", "search over shapes, conformers and spins, with the learned potential OrbMol-v2, 2 runs (5 to 13 atoms): 13 to 32 s each on 4 vCPUs (AMD EPYC, Intel Xeon).", "ωB97X-D3(BJ) relaxations and vibrations, and single points in four functionals, in PySCF (5 atoms): 66 s on 4 vCPUs (AMD EPYC).", "ωB97X-D3(BJ) relaxations and vibrations, and single points in four functionals, in PySCF (13 atoms): 227 s on 8 vCPUs (Intel Xeon).", "search for a reaction's path, with the learned potential OrbMol-v2 (51 atoms): 6,238 s on 16 vCPUs (AMD EPYC).", "ωB97X-D3(BJ) saddle search and vibrations, and single points in four functionals, in PySCF (51 atoms): 20,553 s on 32 vCPUs (AMD EPYC).", "search for a reaction's path, with the learned potential OrbMol-v2 (51 atoms): 3,999 s on 32 vCPUs (Intel Xeon)."]}